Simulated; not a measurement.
{"material": "amorphous Ge₃₉Si₁₃Se₄₈", "family": "chalcogenide glasses", "design": {"Ge": 39, "As": 0, "Sb": 0, "Si": 13, "Ga": 0, "chalcogens": {"Se": 100}}, "nominal_atomic_percent": {"Ge": 39, "Si": 13, "Se": 48.0}, "method": "One small cell of this glass, which a learned potential quenched from the melt. r²SCAN-D3 in the DFT code relaxed the atoms without spin, in a cell whose volume the potential had set, and HSE06 was run on the result. A gap lies between a cell's highest filled and lowest empty levels at Γ. The gap without tail states leaves about four orbitals per hundred atoms out of each band. The formation energy is from the elements' crystals, with no correction. The quench is many orders of magnitude faster than any real melt's, and the glass has no hydrogen or pores, so a deposited film may be denser or lighter. This composition may crystallise or unmix when it is really melted. In tests r²SCAN-D3 lowered the potential's resting cells by 20 to 75 meV/atom, so the potential's structures are approximate.", "check_against_measurements": "None of these values has been checked against measurements.", "atoms_in_the_cell": {"Ge": 31, "Se": 39, "Si": 11}, "shows_crystalline_order": false, "formation_energy_ev_per_atom": -0.131, "r2scan_gap_ev": 0.703, "r2scan_gap_without_tail_states_ev": 1.391, "hse06_gap_ev": 0.991, "hse06_gap_without_tail_states_ev": 1.732, "relaxation": {"converged": true, "steps": 15, "energy_change_ev": -2.432, "largest_force_left_ev_per_angstrom": 0.043}, "structure_from_the_learned_potential": {"cubic_cell_side_angstrom": 13.075, "positions_angstrom": {"Ge": [[3.101, 0.036, 1.724], [7.587, 1.583, 2.429], [11.698, 8.744, 3.236], [9.279, 12.044, 10.529], [4.431, 10.246, 8.59], [2.413, 3.479, 9.382], [9.729, 0.235, 2.268], [9.452, 7.643, 10.705], [11.603, 0.666, 0.7], [10.333, 11.067, 5.842], [1.193, 2.197, 5.058], [5.492, 0.119, 2.782], [3.522, 8.129, 3.01], [1.71, 7.272, 4.686], [7.339, 4.243, 3.15], [10.733, 0.784, 11.493], [11.682, 2.255, 5.105], [6.091, 8.948, 11.867], [9.754, 12.364, 8.039], [2.568, 3.57, 6.76], [10.128, 3.201, 10.728], [8.346, 5.782, 4.927], [12.417, 7.961, 5.511], [7.163, 4.942, 0.274], [11.395, 6.27, 11.741], [9.497, 9.804, 3.792], [8.48, 9.821, 11.39], [1.135, 11.081, 11.667], [5.129, 7.824, 0.865], [7.816, 7.994, 3.891], [7.624, 6.004, 11.026]], "Se": [[1.862, 2.188, 2.581], [7.899, 0.722, 7.432], [6.888, 10.338, 8.369], [9.91, 4.494, 12.776], [5.429, 8.436, 4.736], [1.332, 7.921, 0.622], [7.688, 2.334, 4.659], [12.176, 10.757, 10.215], [1.871, 13.059, 5.721], [4.801, 3.564, 9.974], [9.847, 10.008, 0.29], [5.443, 12.107, 4.945], [0.134, 11.7, 0.907], [12.59, 10.25, 6.229], [8.218, 4.229, 9.309], [11.206, 3.39, 2.964], [4.255, 12.882, 8.432], [7.046, 0.224, 10.882], [11.702, 0.783, 8.067], [4.686, 2.576, 6.183], [4.963, 4.883, 3.419], [7.422, 7.215, 1.512], [11.056, 12.976, 4.32], [1.402, 0.371, 10.816], [1.208, 5.279, 3.457], [11.775, 4.759, 9.557], [4.389, 5.546, 0.072], [5.649, 7.222, 9.986], [9.617, 7.676, 8.324], [6.729, 5.602, 6.682], [2.387, 10.275, 3.254], [11.118, 6.78, 1.947], [4.387, 10.608, 11.295], [3.089, 6.113, 6.455], [0.37, 4.35, 0.127], [4.309, 1.032, 12.866], [10.399, 5.014, 6.051], [2.116, 5.829, 10.094], [6.325, 11.214, 1.322]], "Si": [[6.53, 12.532, 8.708], [4.222, 5.568, 10.838], [5.541, 12.283, 12.378], [0.21, 6.129, 1.605], [9.973, 5.438, 8.258], [0.572, 9.629, 2.016], [8.747, 11.136, 1.915], [12.41, 13.018, 10.06], [12.841, 2.613, 1.565], [5.083, 6.188, 5.267], [4.064, 0.393, 6.138]]}}, "structure_relaxed_by_dft": {"cubic_cell_side_angstrom": 13.075, "positions_angstrom": {"Ge": [[3.394, 12.928, 1.778], [7.816, 1.652, 1.988], [11.445, 8.512, 3.37], [10.066, 11.676, 10.508], [4.579, 10.669, 8.807], [1.998, 3.747, 9.557], [9.879, 0.186, 2.133], [9.354, 7.696, 10.666], [11.79, 0.34, 0.542], [10.412, 11.113, 5.689], [1.214, 1.989, 5.025], [5.817, 0.22, 2.798], [3.219, 8.075, 2.959], [1.492, 7.19, 4.667], [7.331, 4.478, 3.146], [11.133, 0.768, 11.297], [11.662, 1.96, 5.097], [6.074, 8.953, 12.008], [10.092, 12.371, 7.955], [2.536, 3.442, 6.737], [9.651, 2.997, 10.636], [7.979, 5.804, 5.109], [12.279, 7.797, 5.65], [7.215, 4.892, 0.369], [11.184, 6.137, 11.658], [9.287, 9.808, 3.777], [8.469, 9.919, 11.327], [1.244, 10.657, 11.601], [4.762, 7.885, 0.87], [7.555, 8.003, 3.951], [7.39, 6.217, 10.993]], "Se": [[2.055, 1.982, 2.619], [8.4, 1.037, 7.645], [7.046, 10.605, 8.45], [9.689, 4.349, 12.824], [5.233, 8.59, 4.723], [1.146, 7.738, 0.972], [7.774, 2.416, 4.284], [12.269, 10.5, 10.049], [2.193, 13.025, 5.952], [4.43, 3.88, 10.007], [9.942, 9.762, 0.227], [5.881, 12.276, 5.091], [0.363, 11.522, 0.79], [12.541, 10.146, 6.197], [7.812, 4.612, 9.206], [11.352, 3.03, 2.92], [4.698, 0.199, 8.526], [7.428, 0.419, 11.019], [12.209, 0.506, 7.832], [4.773, 2.722, 6.042], [4.855, 5.04, 3.39], [7.216, 7.487, 1.532], [11.4, 12.701, 4.036], [1.837, 12.904, 10.651], [0.786, 5.109, 3.733], [11.412, 4.607, 9.488], [4.097, 5.677, 0.081], [5.299, 7.529, 10.015], [9.739, 7.79, 8.29], [6.343, 5.835, 6.832], [2.114, 10.239, 3.418], [10.872, 6.664, 1.883], [4.544, 10.864, 11.44], [2.897, 6.13, 6.436], [0.291, 4.167, 0.197], [4.559, 1.179, 12.975], [10.034, 4.994, 6.053], [1.741, 6.176, 10.147], [6.555, 11.225, 1.243]], "Si": [[6.964, 12.837, 8.818], [3.852, 5.89, 10.879], [5.841, 12.552, 12.374], [13.01, 5.854, 1.771], [9.708, 5.55, 8.235], [0.284, 9.58, 2.208], [8.954, 11.097, 1.74], [12.788, 12.804, 9.927], [13.012, 2.294, 1.564], [4.861, 6.322, 5.224], [4.382, 0.523, 6.149]]}}, "run_times": ["a learned potential's quench at 0.5 K/ps in LAMMPS, 4 melts to a run, 4 runs (400 atoms): 4,864 to 7,209 s each on 4 vCPUs (AMD EPYC, Intel Xeon).", "a learned potential's quench of 6 small cells in LAMMPS (79 atoms): 254 s on 4 vCPUs (AMD EPYC).", "r²SCAN-D3 relaxation, 6 runs (79 to 81 atoms): 63 to 226 s each on 16 vCPUs (AMD EPYC, Intel Xeon).", "r²SCAN-D3 single point, 6 runs (79 to 81 atoms): 9 to 20 s each on 16 vCPUs (AMD EPYC, Intel Xeon).", "HSE06 single point, 6 runs (79 to 81 atoms): 21 to 48 s each on 16 vCPUs (AMD EPYC, Intel Xeon)."]}